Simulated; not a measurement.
{"series": "Adsorption of RuCp2 on metals with adsorbed O, beyond DFT", "what_changes": "the metal, with its usual cover of O", "about": "These values are gathered from the members' own records, and the series may have further members that aren't given here. A pair of members is compared in the methods that have both. The methods disagree on it if two put it in opposite orders, each by more than any stated margin, and it's otherwise too close to tell if one is within that margin. Signs are counted likewise. A percentage is null where the mean size is within the margin. Agreement between methods doesn't show that they're right.", "quantities": [{"quantity": "adsorption energy, in eV", "methods_and_checks": ["Plane-wave PAW DFT, with one adsorbate in a periodic slab's cell. A learned potential proposed the poses, r²SCAN+rVV10 relaxed the best, and the other functionals took its lowest structure, which they relaxed again on metals and left as it was elsewhere, so another form may be lower in them. Each value is for the lowest structure found in which the adsorbate stays whole, counted from the clean slab and the free adsorbate, and is negative for binding. A member that reacted in every start, or in effect in its lowest structure, is missing. Reactions weren't searched for and no barrier was calculated, so a member with no remark on a lower product may be only metastable too. Members can also differ in their cell, as each one's coverage shows, and unlike surfaces in their slab's thickness and in how fully they're ended. The methods beyond DFT are single points on r²SCAN+rVV10's structures. The RPA takes the whole slab and PBEsol's orbitals, and rSE adds renormalised single excitations. A CCSD(T)-corrected value is RPA+rSE's on the slab, or failing that r²SCAN+rVV10's, plus CCSD(T)'s difference from it on a capped cluster."], "members": [{"member": "Mo(110), with half a layer of O in threefold hollows (2×1)", "note": "0.9 per nm²; no bond to the surface; in r²SCAN+rVV10 its class is unchecked against measurements; in RPA its class is unchecked against measurements", "RPA": -0.65, "r²SCAN+rVV10": -0.82, "rev-vdW-DF2": -0.65, "vdW-DF2": -0.58}, {"member": "Ru(0001), with a quarter layer of O in hcp hollows (2×2)", "note": "1.0 per nm²; C bonded to the surface's Ru at 2.37 Å; in r²SCAN+rVV10 its class is unchecked against measurements; in RPA its class is unchecked against measurements", "RPA": -0.76, "r²SCAN+rVV10": -1.08, "rev-vdW-DF2": -0.86, "vdW-DF2": -0.6}], "agreement": {"margin": 0.05, "all methods": {"on_each_member's_sign": {"agree": 2, "disagree": 0}, "on_each_pair's_order": {"agree": 0, "disagree": 0, "too_close_to_tell": 1}}, "r²SCAN+rVV10 against RPA": {"on_each_member's_sign": {"agree": 2, "disagree": 0}, "on_each_pair's_order": {"agree": 1, "disagree": 0}, "mean_difference": -0.245, "mean_absolute_difference_as_percent_of_the_mean_size": 34.8, "mean_absolute_difference_in_changes_between_members_as_percent_of_their_mean_size": 136.4}, "rev-vdW-DF2 against RPA": {"on_each_member's_sign": {"agree": 2, "disagree": 0}, "on_each_pair's_order": {"agree": 1, "disagree": 0}, "mean_difference": -0.05, "mean_absolute_difference_as_percent_of_the_mean_size": 7.1, "mean_absolute_difference_in_changes_between_members_as_percent_of_their_mean_size": 90.9}, "vdW-DF2 against RPA": {"on_each_member's_sign": {"agree": 2, "disagree": 0}, "on_each_pair's_order": {"agree": 0, "disagree": 0, "too_close_to_tell": 1}, "mean_difference": 0.115, "mean_absolute_difference_as_percent_of_the_mean_size": 16.3, "mean_absolute_difference_in_changes_between_members_as_percent_of_their_mean_size": 81.8}}}]}